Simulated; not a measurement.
{"material": "amorphous Si₇₀Ta₂₅Al₅ oxide", "family": "silicate, aluminate and oxynitride glasses", "design": {"Al": 5, "Mg": 0, "Sr": 0, "La": 0, "Y": 0, "Sc": 0, "Ta": 25, "Ti": 0, "nitrogen": 0}, "nominal_atomic_percent": {"Si": 22.58, "Ta": 8.06, "Al": 1.61, "O": 67.74}, "method": "One small cell of this glass, which a learned potential quenched from the melt. r²SCAN in the DFT code relaxed the atoms without spin, in a cell whose volume the potential had set, and HSE06 was run on the result. A gap lies between a cell's highest filled and lowest empty levels at Γ, so tail and defect states count. The formation energy is from the elements' crystals and O₂ and N₂ molecules, with no correction. The quench is many orders of magnitude faster than any real melt's, and the glass has no hydrogen or pores, so a deposited film may be denser or lighter. This composition may crystallise or unmix when it is really melted.", "check_against_measurements": "None of these values has been checked against measurements.", "atoms_in_the_cell": {"Al": 1, "O": 55, "Si": 18, "Ta": 7}, "shows_crystalline_order": false, "formation_energy_ev_per_atom": -2.93, "r2scan_gap_ev": 4.331, "hse06_gap_ev": 5.467, "relaxation": {"converged": true, "steps": 7, "energy_change_ev": -0.149, "largest_force_left_ev_per_angstrom": 0.045}, "structure_from_the_learned_potential": {"cubic_cell_side_angstrom": 10.877, "positions_angstrom": {"Al": [[9.247, 1.021, 5.022]], "O": [[7.704, 4.589, 0.184], [6.055, 5.141, 5.354], [3.901, 10.438, 3.61], [0.113, 9.846, 0.828], [1.65, 3.56, 2.631], [8.783, 0.778, 0.104], [10.648, 7.677, 8.942], [8.284, 10.792, 5.959], [2.13, 9.25, 2.201], [4.292, 0.302, 8.913], [6.304, 10.454, 4.383], [5.291, 4.757, 9.972], [9.984, 3.409, 1.845], [6.709, 8.167, 10.177], [1.855, 6.132, 8.236], [6.114, 2.898, 3.809], [8.415, 6.956, 1.526], [10.751, 9.164, 6.812], [7.915, 4.75, 2.903], [1.476, 7.547, 0.27], [3.53, 5.761, 6.184], [5.897, 2.314, 9.102], [2.168, 2.137, 0.52], [4.447, 8.675, 8.727], [5.805, 0.812, 2.141], [10.096, 5.629, 10.574], [9.569, 10.142, 8.967], [5.847, 6.21, 1.2], [5.674, 3.413, 1.275], [8.897, 1.761, 8.581], [2.497, 9.771, 10.326], [6.977, 10.827, 9.077], [3.824, 2.341, 2.675], [9.523, 0.48, 3.333], [5.911, 0.848, 6.821], [2.273, 10.031, 7.648], [8.884, 5.273, 5.454], [3.378, 3.077, 9.238], [2.163, 7.903, 6.224], [4.989, 4.043, 7.447], [1.561, 4.573, 10.376], [5.773, 6.533, 7.549], [1.71, 0.866, 2.835], [5.651, 8.998, 2.214], [6.19, 9.217, 6.667], [1.619, 10.02, 4.888], [10.815, 3.771, 4.487], [10.38, 3.973, 7.149], [8.275, 8.174, 7.894], [8.148, 9.43, 1.573], [10.631, 1.252, 6.189], [8.419, 2.577, 5.113], [10.725, 5.637, 2.527], [0.927, 2.294, 9.074], [0.771, 5.796, 5.857]], "Si": [[1.455, 9.337, 6.387], [5.406, 2.382, 2.475], [3.341, 9.86, 8.9], [6.707, 10.576, 5.933], [8.515, 0.403, 9.418], [2.307, 10.334, 3.425], [2.013, 3.067, 10.069], [5.735, 0.854, 8.444], [2.084, 6.361, 6.642], [9.784, 8.761, 8.094], [4.875, 3.569, 8.968], [2.335, 2.203, 2.139], [0.167, 4.084, 2.903], [5.413, 10.38, 3.056], [5.061, 5.395, 6.597], [10.393, 4.778, 5.698], [1.594, 9.132, 0.666], [6.123, 4.754, 0.489]], "Ta": [[7.471, 4.101, 4.551], [9.452, 10.669, 1.583], [6.312, 8.168, 8.228], [9.144, 5.175, 1.339], [0.807, 6.335, 9.872], [6.834, 7.901, 1.138], [10.493, 2.229, 7.729]]}}, "structure_relaxed_by_dft": {"cubic_cell_side_angstrom": 10.877, "positions_angstrom": {"Al": [[9.247, 1.019, 5.001]], "O": [[7.687, 4.572, 0.216], [6.045, 5.163, 5.354], [3.892, 10.439, 3.597], [0.124, 9.865, 0.798], [1.644, 3.581, 2.588], [8.79, 0.815, 0.097], [10.655, 7.727, 8.987], [8.295, 10.786, 5.959], [2.133, 9.247, 2.195], [4.287, 0.308, 8.901], [6.286, 10.46, 4.415], [5.28, 4.76, 9.999], [9.983, 3.407, 1.818], [6.733, 8.125, 10.205], [1.82, 6.177, 8.229], [6.106, 2.891, 3.833], [8.385, 6.945, 1.579], [10.765, 9.168, 6.826], [7.926, 4.726, 2.921], [1.48, 7.532, 0.281], [3.525, 5.766, 6.21], [5.892, 2.323, 9.116], [2.14, 2.128, 0.504], [4.474, 8.668, 8.748], [5.813, 0.815, 2.17], [10.071, 5.653, 10.578], [9.585, 10.185, 8.959], [5.841, 6.206, 1.204], [5.639, 3.409, 1.297], [8.874, 1.782, 8.553], [2.509, 9.75, 10.32], [6.98, 10.84, 9.093], [3.801, 2.3, 2.669], [9.529, 0.482, 3.3], [5.946, 0.878, 6.841], [2.298, 9.996, 7.638], [8.894, 5.252, 5.456], [3.384, 3.067, 9.248], [2.161, 7.899, 6.186], [4.999, 4.063, 7.466], [1.517, 4.553, 10.321], [5.788, 6.547, 7.544], [1.68, 0.859, 2.814], [5.696, 9.013, 2.223], [6.198, 9.243, 6.716], [1.614, 10.03, 4.881], [10.818, 3.754, 4.463], [10.411, 3.951, 7.118], [8.283, 8.2, 7.924], [8.193, 9.431, 1.548], [10.648, 1.241, 6.18], [8.421, 2.567, 5.11], [10.679, 5.633, 2.552], [0.962, 2.234, 9.013], [0.779, 5.778, 5.842]], "Si": [[1.462, 9.328, 6.377], [5.392, 2.373, 2.507], [3.357, 9.848, 8.894], [6.715, 10.595, 5.955], [8.518, 0.433, 9.412], [2.301, 10.34, 3.416], [1.993, 3.039, 10.041], [5.734, 0.868, 8.452], [2.07, 6.364, 6.635], [9.793, 8.786, 8.11], [4.877, 3.579, 8.986], [2.313, 2.204, 2.124], [0.158, 4.086, 2.885], [5.419, 10.384, 3.07], [5.059, 5.405, 6.591], [10.403, 4.771, 5.66], [1.597, 9.126, 0.662], [6.113, 4.733, 0.515]], "Ta": [[7.471, 4.099, 4.564], [9.462, 10.68, 1.56], [6.327, 8.167, 8.241], [9.15, 5.161, 1.333], [0.789, 6.337, 9.875], [6.824, 7.859, 1.159], [10.487, 2.22, 7.705]]}}, "run_times": ["a learned potential's quench at 7 K/ps in LAMMPS, 4 melts to a run, 4 runs (397 to 403 atoms): 2,858 to 3,637 s each on 4 vCPUs (AMD EPYC).", "a learned potential's quench of 6 small cells in LAMMPS (81 atoms): 320 s on 4 vCPUs (AMD EPYC).", "r²SCAN relaxation, 6 runs (80 to 81 atoms): 40 to 104 s each on 16 vCPUs (Intel Xeon).", "r²SCAN single point, 6 runs (80 to 81 atoms): 9 to 24 s each on 16 vCPUs (Intel Xeon).", "HSE06 single point, 6 runs (80 to 81 atoms): 24 to 30 s each on 16 vCPUs (Intel Xeon)."]}